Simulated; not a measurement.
{"property": "nucleation of a metal on a surface: a small cluster, flat against heaped", "metal": "Cu", "atoms": 5, "substrate": "bare GaAs(110)", "series": ["Cu clusters on bare GaAs(110), by the number of atoms", "Clusters of 5 atoms on bare GaAs(110), by the metal", "Clusters of 5 Cu atoms, by the substrate"], "slab": "The slab was cut from the bulk crystal, with 5 atomic layers and a bare, relaxed back. The lowest 2 are held. Its cell has 60 atoms.", "method": "Plane-wave PAW DFT, with a dipole correction, a 2×2 k-mesh shifted off Γ and 0.03 eV of Gaussian smearing, from which the energies are extrapolated to none. r²SCAN+rVV10 (cutoff 450 eV) chose the structures. PBEsol (420 eV) and rev-vdW-DF2 (420 eV) relaxed those again wherever they give a value, with no wider search. All are on r²SCAN+rVV10's lattice. In the DFT code each final energy had a search for lower electronic states with collinear spins, which doesn't try every magnetic order. There is no spin–orbit, zero-point or thermal term, and no vibrations were calculated. The free atom is in each method's lowest state, which needn't be the real atom's.", "search": "The learned potentials PET-MAD-S v1.6.0 and PET-OMat-S v1.0.0 (with D3) and a third one relaxed 470 random, grown and altered starts, and any that split or came within 4.3 Å of its periodic image was dropped. r²SCAN+rVV10 at 450 eV on a 1×1 k-mesh shifted off Γ began to relax 21 of their low structures, and went on with 5, of which 2 had the full settings. A potential also chose some of the relaxations' steps, but every structure here ends on DFT's own forces (at most 0.06 eV/Å, or 0.08 in the other relaxed methods).", "definitions": "A cluster is heaped if an atom sits on top of others, or stands over 1.2 Å above one and clearly further from the slab, so an upright one counts. Any other is called flat, and can be tilted, puckered or even three-dimensional. Either may be a saddle. One under which a bond of the slab has parted counts apart, as reacted. Reactions, alloying and defects weren't searched for. But for their difference, the energies are of the lower of flat and heaped, and a positive binding is a gain.", "known_errors": "This method missed our own marks against measurements. In r²SCAN+rVV10, dimers' binding on metals had a median error of 47% (0.09 eV; always guessing the measured median gives 34%), too strong in 6 of 14, with the right sign in 10 of 11 changes over 0.1 eV. Lone atoms' binding, nearly all on metals, had a median error of 26% (0.53 eV; always guessing the measured median gives 15%), too strong in 21 of 26, with the right sign in 48 of 62 changes over 0.1 eV. Whether the flat cluster of six is the lower gave the observed wetting in 50 of 59 pairs, and wrongly said 'wets' in 9 and 'does not wet' in 0, while guessing that metals alone are wetted gets 50. No nitride, silica or passivated face was among these. A search of twice the effort from another seed, on 25 random pairs of this sort, ended over 0.1 eV lower for 8 of 129 structures and as much higher for 1 (by at most 1.2 eV, or 11% of that one's binding against free atoms). It found 6 forms that the first hadn't, and missed 3. With a denser mesh (and a metal one layer thicker) or a wider sheet, the binding per atom of 12 clusters of four against free atoms moved by at most 0.09 eV (2%). Heaped less flat moved by at most 0.11 eV (10% of its mean size), but for one case whose new search missed the lowest heap, by 2.0 eV.", "doubts": ["Some of these results are doubtful; see the notes after them."], "note": "Its flat form's atoms differ in height by 2.6 Å, so that form isn't a level layer.", "energies_eV": {"heaped less flat, for the whole cluster (positive if flat is lower)": {"r²SCAN+rVV10": -0.32, "PBEsol": -0.35, "rev-vdW-DF2": -0.33}, "binding per atom, against lone adatoms": {"r²SCAN+rVV10": 0.71, "rev-vdW-DF2": 0.69}, "binding of the last atom, against a lone adatom": {"r²SCAN+rVV10": 0.82, "rev-vdW-DF2": 0.74}, "energy per atom over the bulk metal": {"r²SCAN+rVV10": 0.96, "PBEsol": 0.83, "rev-vdW-DF2": 0.82}, "binding per atom, against free atoms": {"r²SCAN+rVV10": 3.18, "PBEsol": 3.24, "rev-vdW-DF2": 2.78}, "binding against two clusters, of 3 and 2 atoms": {"r²SCAN+rVV10": 0.92, "PBEsol": 0.98, "rev-vdW-DF2": 0.73}}, "agreement_on_the_sign": {"heaped less flat, for the whole cluster (positive if flat is lower)": "all 3 methods agree", "binding per atom, against lone adatoms": "all 2 methods agree"}, "structures_in_r²SCAN+rVV10": {"surface_cell_ang": [[11.98, 0.0], [0.0, 11.3]], "flat": {"shape": "planar", "raised_atoms": 0, "distances_between_neighbours_ang": [2.38, 2.45, 2.47, 2.5], "each_atom's_nearest_in_the_slab_ang": ["As 2.39, As 2.41, Ga 2.50, Ga 2.54, Ga 2.69, As 2.71", "As 2.42, Ga 2.50, Ga 2.52", "As 2.36, Ga 2.40", "Ga 2.37, As 2.42", "As 2.51, Ga 2.54, Ga 2.64, Ga 2.71, As 2.84, As 2.84"], "heights_over_the_clean_slab's_highest_atom_but_H_ang": [-1.85, 0.76, 0.71, 0.65, -0.34], "largest_move_of_a_slab_atom_but_H_ang": 1.09, "bader_charge_e": 0.58, "atoms'_Hirshfeld_moments_muB": [0.0, 0.0, 0.0, 0.0, 0.0], "moment_of_the_cell_muB": 1.0, "highest_filled_and_lowest_empty_level_on_the_mesh_from_the_vacuum_eV": [-4.79, -4.09], "binding_within_the_cluster_lifted_off_and_frozen_eV": 6.52, "binding_of_that_frozen_cluster_to_the_slab_eV": 9.06, "distance_to_its_periodic_image_ang": 5.7, "atoms_from_its_middle_ang": ["Cu 1.65 2.04 -1.84", "Cu -1.45 -0.45 0.78", "Cu -3.80 -0.85 0.72", "Cu 0.91 -1.07 0.67", "Cu 2.69 0.33 -0.33"], "nearest_slab_atoms_ang": ["As -5.16 -2.63 0.01", "Ga 0.35 1.18 0.16", "As 0.74 -0.11 -2.35", "Ga -3.07 1.31 -0.04", "As 2.81 2.78 0.14", "As -1.21 -2.72 -0.04", "As 2.73 -2.51 -0.04", "Ga 2.90 4.20 -2.06", "Ga 4.92 1.71 -0.49", "Ga 0.73 1.38 -4.28", "As 2.80 2.79 -4.17", "Ga 2.77 -1.52 -2.32", "As 4.80 -0.08 -2.19", "Ga 0.82 -3.85 -0.68", "As -3.22 0.03 -2.23", "Ga -1.32 -1.48 -2.26", "Ga -5.14 -1.49 -2.20"]}, "heaped": {"shape": "planar", "raised_atoms": 1, "distances_between_neighbours_ang": [2.42, 2.47, 2.63, 2.89], "each_atom's_nearest_in_the_slab_ang": ["As 2.40, As 2.45, As 2.54, Ga 2.58, Ga 2.61", "As 2.42, As 2.42, Ga 2.49, Ga 2.60, Ga 2.60, As 2.65", "Ga 2.37, As 2.40", "As 2.45, Ga 2.54, Ga 2.58", "Ga 2.37, As 2.38"], "heights_over_the_clean_slab's_highest_atom_but_H_ang": [-1.62, -0.96, 0.62, 0.7, 0.7], "largest_move_of_a_slab_atom_but_H_ang": 1.09, "bader_charge_e": 0.61, "atoms'_Hirshfeld_moments_muB": [0.0, 0.0, 0.0, 0.0, 0.0], "moment_of_the_cell_muB": -1.0, "highest_filled_and_lowest_empty_level_on_the_mesh_from_the_vacuum_eV": [-4.74, -4.03], "binding_within_the_cluster_lifted_off_and_frozen_eV": 5.77, "binding_of_that_frozen_cluster_to_the_slab_eV": 10.13, "distance_to_its_periodic_image_ang": 6.3, "atoms_from_its_middle_ang": ["Cu 0.69 1.39 -1.51", "Cu -3.02 0.72 -0.85", "Cu -1.62 -0.85 0.73", "Cu 0.80 -0.33 0.81", "Cu 3.14 -0.93 0.82"], "nearest_slab_atoms_ang": ["Ga 2.69 1.30 0.16", "Ga -1.01 1.42 0.43", "As 4.69 -2.61 0.14", "As -3.16 -2.58 0.11", "As 0.83 3.06 0.21", "As -1.18 -0.02 -2.24", "As -3.22 2.88 0.21", "As 0.77 -2.66 0.06", "As 2.74 0.03 -2.16", "Ga -5.34 1.79 -0.38", "Ga -3.23 -1.54 -2.13", "As -5.24 -0.02 -2.09", "Ga 0.74 4.17 -1.98", "As 0.76 2.84 -4.11", "Ga 0.82 -1.51 -2.19", "Ga 2.79 -3.88 -0.55", "Ga -1.25 -3.86 -0.56", "Ga -1.25 1.43 -4.17", "Ga 4.72 -1.48 -2.06", "Ga 2.78 1.40 -4.14"]}}, "lone_adatom": {"binding_against_the_free_atom_eV": {"r²SCAN+rVV10": 2.47, "rev-vdW-DF2": 2.09}, "in_r²SCAN+rVV10": {"each_atom's_nearest_in_the_slab_ang": ["As 2.37, Ga 2.39, As 2.56, Ga 2.67"], "heights_over_the_clean_slab's_highest_atom_but_H_ang": [0.04], "largest_move_of_a_slab_atom_but_H_ang": 0.44, "bader_charge_e": 0.14, "atoms'_Hirshfeld_moments_muB": [0.2], "moment_of_the_cell_muB": 1.0, "highest_filled_and_lowest_empty_level_on_the_mesh_from_the_vacuum_eV": [-4.8, -4.18]}}, "free_atom's_unpaired_electrons": {"r²SCAN+rVV10": 1.0, "PBEsol": 1.0, "rev-vdW-DF2": 1.0, "HSE06+D3(BJ)": 1.0}, "bulk_metal_cohesive_energy_eV": {"r²SCAN+rVV10": 4.14, "PBEsol": 4.08, "rev-vdW-DF2": 3.6}, "clean_slab_in_r²SCAN+rVV10": {"band_edges_from_the_vacuum_on_a_2x2_mesh_through_Gamma_eV": [-5.17, -4.16]}, "other_runs": "Those of the lone adatom, the clean slab and the other references are in this pair's record of two atoms, and each smaller cluster's in its own.", "notes_on_the_results": {"doubts": ["An atom of the flat cluster of 4 lies 0.9 Å below the slab's highest atom but H, and so in the surface or a hollow of it.", "An atom of the heaped cluster of 4 lies 1.8 Å below the slab's highest atom but H, and so in the surface or a hollow of it.", "Under the flat cluster, a slab atom over 4.5 Å away moved by 0.7 Å, so its energy may include a change of the surface itself.", "An atom of the flat cluster lies 1.9 Å below the slab's highest atom but H, and so in the surface or a hollow of it.", "Under the heaped cluster, a slab atom over 4.5 Å away moved by 0.7 Å, so its energy may include a change of the surface itself.", "An atom of the heaped cluster lies 1.6 Å below the slab's highest atom but H, and so in the surface or a hollow of it.", "The lowest clusters of 2 and 3 lie at another depth than this size's, by over 1.5 Å. So a binding that counts from such a one includes a change of place, and can be large and of either sign.", "The lone adatom is only metastable. A separate search found one that stretches or opens a bond of the surface, and is more strongly bound by 0.10 eV in rev-vdW-DF2 (5% of its binding).", "With 4 Cu a reacted structure lies lower in r²SCAN+rVV10, so the intact ones that the energies use are only metastable."]}, "run_times": ["relaxations with a learned potential, and not DFT, 5 runs (65 atoms): 1 to 30 s each on one shared H100.", "search for a cluster's structures on the learned potential PET-MAD-S v1.6.0 (65 atoms): 814 s on 8 vCPUs (AMD EPYC).", "search for a cluster's structures on the learned potential PET-OMat-S v1.0.0 (65 atoms): 459 s on 8 vCPUs (AMD EPYC).", "r²SCAN+rVV10 points of a first look at a cluster, in the DFT code, 9 runs (65 atoms): 88 to 112 s each on 8 vCPUs (AMD EPYC).", "r²SCAN+rVV10 points of a first look at a cluster (first steps chosen on PET-MAD-S v1.6.0, corrected to them), in the DFT code, 7 runs (65 atoms): 111 to 248 s each on 8 vCPUs (AMD EPYC).", "r²SCAN+rVV10 points of a first look at a cluster (first steps chosen on PET-OMat-S v1.0.0, corrected to them), in the DFT code, 5 runs (65 atoms): 107 to 115 s each on 8 vCPUs (AMD EPYC).", "r²SCAN+rVV10 points that relax a cluster (first steps chosen on PET-MAD-S v1.6.0, corrected to them), in the DFT code, 3 runs (65 atoms): 143 to 276 s each on 8 vCPUs (AMD EPYC, Intel Xeon).", "r²SCAN+rVV10 points that relax a cluster (first steps chosen on PET-OMat-S v1.0.0, corrected to them), in the DFT code, 2 runs (65 atoms): 150 to 470 s each on 8 vCPUs (AMD EPYC, Intel Xeon).", "r²SCAN+rVV10 points that relax a cluster, with the search for lower states (first steps chosen on PET-MAD-S v1.6.0, corrected to them), in the DFT code, 2 runs (65 atoms): 293 to 379 s each on 16 vCPUs (AMD EPYC).", "PBEsol points that relax a cluster, with the search for lower states (first steps chosen on PET-MAD-S v1.6.0, corrected to them), in the DFT code, 2 runs (65 atoms): 194 to 769 s each on 16 vCPUs (AMD EPYC, Intel Xeon).", "rev-vdW-DF2 points that relax a cluster, with the search for lower states (first steps chosen on PET-MAD-S v1.6.0, corrected to them), in the DFT code, 2 runs (65 atoms): 250 to 327 s each on 16 vCPUs (AMD EPYC, Intel Xeon).", "r²SCAN+rVV10 single points of a cluster lifted off its slab, with the search for lower states, in the DFT code, 2 runs (5 atoms): 46 to 68 s each on 8 vCPUs (AMD EPYC)."]}